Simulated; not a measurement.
{"formula": "CaSi6N8", "space_group": "Imm2", "property": "infrared spectrum", "method": {"name": "r²SCAN, from the harmonic vibrations at Γ and the Born charges", "program": "dft", "known_error": "In our tests of r²SCAN on 200 measured infrared and Raman lines of 41 crystals, half of the frequencies were within 1.6% and nine in ten within 7%, soft ones worst, but no intensity was compared with a measurement."}, "notes": ["By symmetry, the optical modes are 9A2, seen in Raman spectra alone; and 12A1 + 10B1 + 11B2, seen in both Raman and infrared spectra.", "Only a few kinds of bond are examined in naming a mode's motion, so it may also stretch others.", "The lines are at their harmonic, transverse frequencies. Stability away from Γ wasn't calculated. Intensities are areas, averaged over directions and for a mole of the formula as it's written. A relative one has the largest as 100, and is null where symmetry forbids the line. Brackets give the direction of the field that is absorbed. Only the main shares of the kinetic energy are given.", "The remaining notes are on the crystal's structure and ground state.", "The gap in r²SCAN is typically 20 to 30% too narrow, by our tests."], "caution": "Some of these results are doubtful; see the notes after them.", "structure": {"cell": {"a": 7.905, "b": 9.228, "c": 4.811}, "sites": [["Ca", "2a", 0, 0, 0], ["Si", "4d", 0, 0.3723, 0.4397], ["Si", "8e", 0.2025, 0.3386, 0.9307], ["N", "4c", 0.2112, 0, 0.3553], ["N", "4d", 0, 0.3154, 0.7854], ["N", "8e", 0.1803, 0.3016, 0.2839]], "relaxed_in": "r²SCAN", "starting_structure": "a guess, made by putting other elements into another crystal's structure, and relaxing or resizing it with learned potentials"}, "values": {"infrared_active_lines": 33, "strongest_line_cm-1": 875, "its_intensity_km_per_mol": 4777, "total_intensity_km_per_mol": 18405, "highest_polar_longitudinal_frequency_cm-1": 1164, "lines": [{"frequency_cm-1": 26, "symmetry": "B2 (∥ b)", "relative_intensity": 5, "raman_active": true, "kinetic_energy": "Ca 86%"}, {"frequency_cm-1": 114, "symmetry": "B1 (∥ a)", "relative_intensity": 6, "raman_active": true, "kinetic_energy": "Ca 81%"}, {"frequency_cm-1": 123, "symmetry": "A1 (∥ c)", "relative_intensity": 4, "raman_active": true, "kinetic_energy": "Ca 81%"}, {"frequency_cm-1": 231, "symmetry": "A1 (∥ c)", "relative_intensity": 1, "raman_active": true, "kinetic_energy": "N 80%, Si 19%"}, {"frequency_cm-1": 268, "symmetry": "A2", "relative_intensity": null, "raman_active": true, "kinetic_energy": "N 83%, Si 17%"}, {"frequency_cm-1": 269, "symmetry": "B1 (∥ a)", "relative_intensity": 0, "raman_active": true, "kinetic_energy": "N 92%"}, {"frequency_cm-1": 308, "symmetry": "B2 (∥ b)", "relative_intensity": 2, "raman_active": true, "kinetic_energy": "Si 67%, N 33%"}, {"frequency_cm-1": 327, "symmetry": "A1 (∥ c)", "relative_intensity": 0, "raman_active": true, "kinetic_energy": "N 80%, Si 15%"}, {"frequency_cm-1": 329, "symmetry": "A2", "relative_intensity": null, "raman_active": true, "kinetic_energy": "Si 77%, N 23%"}, {"frequency_cm-1": 332, "symmetry": "B1 (∥ a)", "relative_intensity": 7, "raman_active": true, "kinetic_energy": "N 55%, Si 45%"}, {"frequency_cm-1": 332, "symmetry": "B2 (∥ b)", "relative_intensity": 0, "raman_active": true, "kinetic_energy": "Si 72%, N 28%"}, {"frequency_cm-1": 361, "symmetry": "A2", "relative_intensity": null, "raman_active": true, "kinetic_energy": "Si 75%, N 25%"}, {"frequency_cm-1": 390, "symmetry": "A2", "relative_intensity": null, "raman_active": true, "kinetic_energy": "Si 77%, N 23%"}, {"frequency_cm-1": 390, "symmetry": "B2 (∥ b)", "relative_intensity": 4, "raman_active": true, "kinetic_energy": "N 79%, Si 20%"}, {"frequency_cm-1": 428, "symmetry": "A1 (∥ c)", "relative_intensity": 4, "raman_active": true, "kinetic_energy": "N 72%, Si 28%"}, {"frequency_cm-1": 441, "symmetry": "B1 (∥ a)", "relative_intensity": 0, "raman_active": true, "kinetic_energy": "N 67%, Si 27%"}, {"frequency_cm-1": 461, "symmetry": "A1 (∥ c)", "relative_intensity": 5, "raman_active": true, "kinetic_energy": "N 57%, Si 43%"}, {"frequency_cm-1": 465, "symmetry": "B2 (∥ b)", "relative_intensity": 8, "raman_active": true, "kinetic_energy": "Si 51%, N 48%"}, {"frequency_cm-1": 496, "symmetry": "B1 (∥ a)", "relative_intensity": 5, "raman_active": true, "kinetic_energy": "Si 77%, N 23%"}, {"frequency_cm-1": 502, "symmetry": "A1 (∥ c)", "relative_intensity": 0, "raman_active": true, "kinetic_energy": "Si 67%, N 32%"}, {"frequency_cm-1": 527, "symmetry": "A2", "relative_intensity": null, "raman_active": true, "kinetic_energy": "Si 74%, N 26%"}, {"frequency_cm-1": 597, "symmetry": "B2 (∥ b)", "relative_intensity": 13, "raman_active": true, "kinetic_energy": "Si 67%, N 32%"}, {"frequency_cm-1": 597, "symmetry": "A1 (∥ c)", "relative_intensity": 9, "raman_active": true, "kinetic_energy": "Si 74%, N 26%"}, {"frequency_cm-1": 639, "symmetry": "A1 (∥ c)", "relative_intensity": 1, "raman_active": true, "kinetic_energy": "Si 74%, N 26%"}, {"frequency_cm-1": 646, "symmetry": "B1 (∥ a)", "relative_intensity": 0, "raman_active": true, "kinetic_energy": "Si 86%"}, {"frequency_cm-1": 676, "symmetry": "B2 (∥ b)", "relative_intensity": 1, "raman_active": true, "kinetic_energy": "Si 94%"}, {"frequency_cm-1": 727, "symmetry": "B1 (∥ a)", "relative_intensity": 12, "raman_active": true, "kinetic_energy": "N 62%, Si 38%"}, {"frequency_cm-1": 787, "symmetry": "A1 (∥ c)", "relative_intensity": 0, "raman_active": true, "kinetic_energy": "Si 56%, N 44%", "motion": "stretches Si–N"}, {"frequency_cm-1": 812, "symmetry": "B2 (∥ b)", "relative_intensity": 15, "raman_active": true, "kinetic_energy": "N 74%, Si 26%", "motion": "stretches Si–N"}, {"frequency_cm-1": 841, "symmetry": "A1 (∥ c)", "relative_intensity": 86, "raman_active": true, "kinetic_energy": "N 68%, Si 32%", "motion": "stretches Si–N"}, {"frequency_cm-1": 858, "symmetry": "A2", "relative_intensity": null, "raman_active": true, "kinetic_energy": "N 76%, Si 24%", "motion": "stretches Si–N"}, {"frequency_cm-1": 875, "symmetry": "B1 (∥ a)", "relative_intensity": 100, "raman_active": true, "kinetic_energy": "N 73%, Si 27%", "motion": "stretches Si–N"}, {"frequency_cm-1": 879, "symmetry": "A2", "relative_intensity": null, "raman_active": true, "kinetic_energy": "N 82%, Si 18%", "motion": "stretches Si–N"}, {"frequency_cm-1": 883, "symmetry": "A1 (∥ c)", "relative_intensity": 17, "raman_active": true, "kinetic_energy": "N 84%, Si 16%", "motion": "stretches Si–N"}, {"frequency_cm-1": 920, "symmetry": "B2 (∥ b)", "relative_intensity": 2, "raman_active": true, "kinetic_energy": "N 96%", "motion": "stretches Si–N"}, {"frequency_cm-1": 927, "symmetry": "B1 (∥ a)", "relative_intensity": 0, "raman_active": true, "kinetic_energy": "N 82%, Si 18%", "motion": "stretches Si–N"}, {"frequency_cm-1": 955, "symmetry": "B2 (∥ b)", "relative_intensity": 41, "raman_active": true, "kinetic_energy": "N 78%, Si 22%", "motion": "stretches Si–N"}, {"frequency_cm-1": 959, "symmetry": "A2", "relative_intensity": null, "raman_active": true, "kinetic_energy": "N 81%, Si 19%", "motion": "stretches Si–N"}, {"frequency_cm-1": 959, "symmetry": "B1 (∥ a)", "relative_intensity": 0, "raman_active": true, "kinetic_energy": "N 85%, Si 15%", "motion": "stretches Si–N"}, {"frequency_cm-1": 965, "symmetry": "A1 (∥ c)", "relative_intensity": 0, "raman_active": true, "kinetic_energy": "N 86%", "motion": "stretches Si–N"}, {"frequency_cm-1": 1066, "symmetry": "B2 (∥ b)", "relative_intensity": 34, "raman_active": true, "kinetic_energy": "N 82%, Si 18%", "motion": "stretches Si–N"}, {"frequency_cm-1": 1106, "symmetry": "A2", "relative_intensity": null, "raman_active": true, "kinetic_energy": "N 81%, Si 19%", "motion": "stretches Si–N"}]}, "ground_state": {"method": "r²SCAN", "program": "dft", "energy_above_hull_meV_per_atom": 43, "magnetic_order": "none"}, "notes_on_the_results": {"notes": ["The second strongest line, at 841 cm⁻¹, is 86% as strong as the strongest, so a small error could make them change places.", "The Born charges, as means over directions and each element's atoms, are 2.67 for Ca, 3.02 for Si and −2.60 for N. A line's dipole needn't follow from the mean Born charges, since their principal values run from 2.09 to 3.52 for Si and from −3.38 to −1.60 for N.", "The polar mode at 26 cm⁻¹ is so soft that a small error in the forces would move it far."]}, "run_times": {"this_property": ["r²SCAN DFPT Γ-point phonons, permittivity and Born charges with their ground state (15 atoms, 72 k-points, further k-points of its own for the field's response): 13 s on 16 vCPUs (AMD EPYC)."]}}